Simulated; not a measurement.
{"formula": "Rb3K2AtO6", "space_group": "C2/m", "property": "band gap", "method": {"name": "HSE06, without phonons or spin–orbit coupling, but for the values that name the coupling", "program": "dft", "known_error": "In our tests on 150 semiconductors to which it gave 1 to 4 eV, HSE06 missed the measured gap by 0.3 eV on average, and was up to about 1 eV too narrow in ionic ones."}, "notes": ["The change that spin–orbit coupling makes to the gap is from HSE06 made self-consistent with it.", "Coordinates of k are in the reciprocal axes of the conventional cell.", "The remaining notes are on the crystal's structure and ground state.", "Nearly all the compounds of At from which the hull is built are copies of like elements' compounds, so a missing competing phase is likelier than usual.", "Spin–orbit coupling, left out unless a result names it, is strong in At. In our r²SCAN tests it raised four astatides' formation energies by 0.2 eV per At atom, lowered KAtF₄'s by as much, and narrowed the astatides' gaps by up to 0.9 eV."], "values": {"band_gap_eV": 2.6, "gap_type": "indirect, but nearly direct", "valence_top_at": "zone-boundary point k = (0, 1, 0.5)", "conduction_bottom_at": "Γ", "least_direct_gap_eV": 2.62, "least_direct_gap_at": "Γ", "band_gap_with_spin_orbit_eV": 2.64, "least_direct_gap_with_spin_orbit_eV": 2.66}, "structure": {"cell": {"a": 6.594, "b": 11.249, "c": 6.581, "beta": 109.46}, "sites": [["Rb", "2a", 0, 0, 0], ["Rb", "4g", 0, 0.3239, 0], ["K", "4h", 0, 0.1652, 0.5], ["At", "2d", 0, 0.5, 0.5], ["O", "4i", 0.315, 0, 0.6914], ["O", "8j", 0.1892, 0.3725, 0.687]], "relaxed_in": "r²SCAN", "starting_structure": "a guess, made by putting other elements into another crystal's structure, with its cell estimated from like compounds, by learned potentials and a fit to DFT's volumes"}, "ground_state": {"method": "r²SCAN", "program": "dft", "energy_above_hull_meV_per_atom": 0, "band_gap_eV": 1.52, "band_gap_with_spin_orbit_eV": 1.55, "magnetic_order": "none"}, "run_times": {"this_property": ["HSE06 single point with band energies, 2 runs (12 atoms): 22 s (3×3×3 k-mesh, bands at 1 k-point) and 28 s (36 k-points, bands at 4 k-points) on 16 vCPUs (Intel Xeon).", "HSE06+SOC single point with band energies (12 atoms, 3×3×3 k-mesh, bands at 1 k-point): 5.3 min on 16 vCPUs (Intel Xeon).", "Together these used 99 vCPU-minutes."]}}